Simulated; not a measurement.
{"film": "amorphous In–Ti oxide (In:Ti = 5:1)", "defect": "an oxygen vacancy", "series": "Oxygen vacancies in amorphous In–Ti oxide (In:Ti = 5:1), from site to site", "method": "Plane-wave PAW DFT in our DFT code, at the one k-point (¼, ¼, ¼) and at the film's own fixed lattice. r²SCAN found the structures, with the middle of a smooth cutoff at 330 eV in the searches and then at 540 eV. HSE06, DD-PBE0 and HISS are single points at those structures, at 510 eV. DD-PBE0 has 1/ε∞ = 0.24 of exact exchange, by the film's calculated ε∞, and HISS is a double range-separated hybrid. An even number of electrons was relaxed without spin, and then tested for a lower magnetic state in r²SCAN, but in the hybrids' single points only at saddles with a narrow gap, and where Ti has about a fifth or more of r²SCAN's highest filled level. \"HSE06, relaxed\" is no single point, but has each structure converged again in HSE06. At each charge DFT relaxed starting structures about the site, and for a full shell that stayed there a learned potential proposed more. The lowest form at the site was taken, which needn't be the lowest in the cell. Where hops were searched, it then settled, step by step, into any lower minimum that it reaches with its electrons kept, either over less than 0.2 eV or, if that minimum is no hop away, by a way no higher than its lowest hop. Values are for the settled form unless they say otherwise. No search was made for single electrons on one or two Ti ions, which r²SCAN may not hold. A vacancy lies at that O site of the perfect film which is left over when all O are matched to those by the least movement, so it can move while trapped electrons stay on some of the same metals. An ionised one often settles at another site, and its main level then includes that move. Annealing, which wasn't done, would let an ionised one find lower sites and the glass close up further about it, and so raise its levels. Where no other start held two electrons, some moved metals or an O by 1 to 3 Å to make room for them, and how fast such a form arises is unknown. A hop moves an O or H by over 1.5 Å to another site, or changes what an H is bonded to. It keeps any trapped electrons at every minimum and saddle on its way, and in r²SCAN has a barrier back of at least 0.15 eV. Its barrier is r²SCAN's highest saddle over the start, with no zero-point energy or correction for images. Where it has several, those within 0.1 eV of that one were tested too, and some lower ones, as where its prefactor is large. Its rate adds the waiting time over any of them that lengthens the wait by a quarter or more in some method. An untested one may still be the slowest. A rate is along that one way, and counts no time in any minimum but the start. A hop's end may fall further. A single hop may be undone, so these aren't the activation energies of diffusion. Climbing-image nudged elastic bands (NEBs) ran towards the likeliest neighbouring minima. A saddle was sought at each hump, and any that converged was relaxed down both sides, until saddles, or NEBs with no hump, joined the two ends, or a few rounds had run. The lowest hops found are given, with each sort of end in turn. Rates are from harmonic transition-state theory with quantum modes and no thermal expansion, times Skodje and Truhlar's tunnelling factor for a parabolic barrier. A prefactor is one saddle's rate divided by exp(−barrier/kT), so it includes the zero-point energy, which the barrier leaves out. Every method's rate has r²SCAN's prefactor, in which any other mode within 15 cm⁻¹ of zero counts as 15. The modes are the whole cell's, at the lower cutoff. Structures and charges are r²SCAN's. A metal counts as bonded to O and to H within 2.65 and 2.45 Å for In and 2.55 and 2.3 Å for Ti. A bond to O is broken or made if it passes that by 0.15 Å on both sides. Coordinates are in Å from the O, the vacant site, the H or the middle of two H.", "film's_making": "The film is modelled by 6 cubic and periodic cells of 155 atoms, with no surface and no hydrogen of their own. They're fully oxidised (In at +3, Ti at +4), so no cation dopes them, and they have no carriers. A learned potential cooled each from a melt, at 30 K/ps from 1,900 to 700 K, at no pressure. Its cations began mixed at random, and cells so small can't show whether they would separate. 1 more of this film's cells was dropped for beginning to crystallise. r²SCAN relaxed the cells to zero pressure, though a cube keeps a shear stress, mostly of 1 to 2 GPa, and aged them: it put a vacancy (neutral, and +2) or a proton at each O, or a hydride beside each metal atom, relaxed, undid that and relaxed again, and kept forms that were over 0.04 eV lower with no O–O or metal–metal bond. A wider search can still find lower ones. A sputtered or ALD film isn't made so, and its structure may differ.", "known_errors": "A random sample of defects was repeated, across some tens of amorphous oxides of In or Sn with various other cations. At the same structures, 55 r²SCAN barriers differed in VASP by 0.04 eV (root mean square; 5% of their mean). Against the RPA at the same structures, 227 barriers differed by 14% of their mean in r²SCAN, 8% in HSE06, 7% in DD-PBE0 and 18% in HISS (root mean squares). On average r²SCAN's were 7% lower, and HISS's 7% higher. The following tests are of the same methods in amorphous In–Ga–Zn oxides, and not in this film. At 34 sites r²SCAN's search was repeated with twice the effort and another seed. Of their 50 lowest barriers, 37 stayed within 0.05 eV. The rest moved by a median of 24%, and three several-fold, mostly as the defect began in another form. At the full cutoff and with opposite finite differences, 12 hops' r²SCAN prefactors moved by 0.08 of a decade (root mean square; 20%), but the harmonic approximation itself wasn't tested. Converged again in cells eight times as large, in r²SCAN at the lower cutoff, 61 barriers moved by 0.10 eV (root mean square; 12% of their mean), and most where the defect rearranges the film widely. Nine more had saddles whose filled level lay over r²SCAN's conduction edge or within 0.3 eV of it, and at least four of those ionised. Even with their electrons kept at the defect, the nine fell by 25% on average (17% in HSE06 at those structures), and two by over 75%. ", "lab_check": "Nothing that this method gives for defects in this film has been checked against measurements. Against six measured amorphous oxides with Sn or Mg, HSE06's gaps were on average 31% too narrow, and HISS's and DD-PBE0's 12 and 15% off (root mean squares). What follows is of the same method in oxides of In, Ga and Zn alone. We found no measured barrier or rate that is known to be this defect's, so these values are unchecked. Models of films' anneals and transistors' drift that were built on like calculations have missed their tests against measurements.", "cell": {"atoms": "In50 Ti10 O95", "side_Å": 12.6, "film's_density_g/cm³": 6.37}, "site": "cell 4, site 81 (In3Ti), an O that was chosen at random, apart from its cell's others", "charges": [{"charge": "+2", "start": {"vacant_O_site_in_the_perfect_film": {"its_metals_(and_how_many_O_each_has)": "Ti at 1.95 Å (6 O), In at 2.22 Å (6 O), In at 2.37 Å (7 O), In at 2.44 Å (5 O)", "Bader_charge_e": -1.31, "electron's_potential_energy_over_the_mean_at_O_eV": -0.02}}, "search": "13 relaxations at neighbouring places, 22 NEBs and 26 saddles", "hops": [{"hop": "the vacancy moves", "saddles_on_the_way": 1, "film's_change": {"furthest_move": "O by 1.70 Å", "move_over_0.5_Å": "1 O and 1 In", "bonds_broken": "1 In–O", "bonds_made": "2 In–O and 1 Ti–O"}, "saddle": {"its_unstable_mode_moves_most": "O", "moving_O's_metals": "In at 2.02 Å (4 O), In at 2.06 Å (6 O)", "atoms_within_3.5_Å_of_the_moving_O_xyz": "O 0.00 0.00 0.00; In -0.39 -1.10 -1.64; In 0.54 0.03 1.99; O -1.52 0.63 2.23; In -2.52 -0.68 1.01; O 0.81 2.24 1.86; In 1.57 2.60 -0.09; O -1.38 0.40 -2.70; O -0.57 3.10 -0.23; O 2.66 -0.17 1.89; O 1.45 -1.40 -2.62; O 0.82 -3.26 -0.03; O 1.32 2.22 -2.28; O -1.47 -2.83 -1.38; O 0.52 -1.99 2.80; In -1.04 2.50 -2.22", "imaginary_wavenumber_cm⁻¹": 155}, "end": {"metals_about_the_emptied_site": "In3"}, "end_over_the_start_eV": {"r²SCAN": -0.46, "HSE06": -0.41, "DD-PBE0": -0.41, "HISS": -0.42, "HSE06, relaxed": -0.41}, "barrier_eV": {"r²SCAN": 0.22, "HSE06": 0.21, "DD-PBE0": 0.21, "HISS": 0.2, "HSE06, relaxed": 0.19}, "barrier's_range_across_methods": {"eV": 0.02, "percent_of_their_mean": 11}, "repeats": [{"method": "Exact exchange with RPA correlation in our DFT code, on r²SCAN's orbitals, with a screening cutoff of 200 eV and at the same k-point and structures. The program warns of so coarse a mesh, but in one InGaZnO₄ cell a 2×2×2 one moved a level and two barriers by under 0.01 eV (about 1% of a barrier).", "barrier_eV": 0.2}], "zero-point_change_eV": -0.01, "rates": {"100 °C": {"prefactor_THz": 4.9, "log10_of_the_rate_per_second": {"r²SCAN": 9.8, "HSE06": 9.9, "DD-PBE0": 9.9, "HISS": 10.0, "HSE06, relaxed": 10.1}, "range_in_decades": 0.3}, "250 °C": {"prefactor_THz": 4.9, "log10_of_the_rate_per_second": {"r²SCAN": 10.6, "HSE06": 10.7, "DD-PBE0": 10.7, "HISS": 10.8, "HSE06, relaxed": 10.8}, "range_in_decades": 0.2}, "400 °C": {"prefactor_THz": 5.0, "log10_of_the_rate_per_second": {"r²SCAN": 11.1, "HSE06": 11.1, "DD-PBE0": 11.1, "HISS": 11.2, "HSE06, relaxed": 11.2}, "range_in_decades": 0.2}}}, {"hop": "the vacancy moves", "saddles_on_the_way": 1, "film's_change": {"furthest_move": "O by 1.71 Å", "move_over_0.5_Å": "2 O", "bonds_broken": "2 In–O", "bonds_made": "1 In–O"}, "saddle": {"its_unstable_mode_moves_most": "O", "moving_O's_metals": "Ti at 1.75 Å (5 O), In at 2.05 Å (6 O)", "atoms_within_3.5_Å_of_the_moving_O_xyz": "O 0.00 0.00 0.00; Ti 1.34 -0.38 -1.06; In -1.86 -0.11 0.85; O 1.51 1.99 -1.05; O -1.48 2.15 0.75; In -0.55 2.49 -1.12; O 2.78 -0.34 0.00; O 1.24 -2.22 -1.34; In 2.11 0.31 1.99; O -2.85 -0.51 -0.96; O -1.76 -2.10 1.71; O -1.29 0.16 2.99; O 0.84 -2.45 2.05; O 1.64 -0.02 -2.95", "imaginary_wavenumber_cm⁻¹": 120}, "end": {"metals_about_the_emptied_site": "In2Ti"}, "end_over_the_start_eV": {"r²SCAN": 0.15, "HSE06": 0.11, "DD-PBE0": 0.12, "HISS": 0.12, "HSE06, relaxed": 0.1}, "barrier_eV": {"r²SCAN": 0.34, "HSE06": 0.33, "DD-PBE0": 0.33, "HISS": 0.37, "HSE06, relaxed": 0.32}, "barrier's_range_across_methods": {"eV": 0.05, "percent_of_their_mean": 14}, "zero-point_change_eV": -0.01, "rates": {"100 °C": {"prefactor_THz": 25.0, "log10_of_the_rate_per_second": {"r²SCAN": 8.8, "HSE06": 8.9, "DD-PBE0": 8.9, "HISS": 8.4, "HSE06, relaxed": 9.1}, "range_in_decades": 0.6}, "250 °C": {"prefactor_THz": 26.0, "log10_of_the_rate_per_second": {"r²SCAN": 10.2, "HSE06": 10.2, "DD-PBE0": 10.2, "HISS": 9.9, "HSE06, relaxed": 10.3}, "range_in_decades": 0.4}, "400 °C": {"prefactor_THz": 26.0, "log10_of_the_rate_per_second": {"r²SCAN": 10.9, "HSE06": 10.9, "DD-PBE0": 10.9, "HISS": 10.7, "HSE06, relaxed": 11.0}, "range_in_decades": 0.3}}}, {"hop": "the vacancy moves", "saddles_on_the_way": 2, "film's_change": {"furthest_move": "O by 2.23 Å", "move_over_0.5_Å": "9 O and 6 In", "bonds_broken": "11 In–O", "bonds_made": "5 In–O and 2 Ti–O"}, "saddle": {"its_unstable_mode_moves_most": "O", "moving_O's_metals": "In at 2.07 Å (5 O), In at 2.12 Å (5 O), In at 2.43 Å (5 O)", "atoms_within_3.5_Å_of_the_moving_O_xyz": "O 0.00 0.00 0.00; In 0.88 -0.45 -1.82; In 0.43 1.70 1.18; In -1.48 -1.90 -0.34; Ti 2.25 -1.13 1.28; O 0.25 -2.44 -1.43; O 2.71 -0.81 -0.67; O -1.80 2.14 0.99; O -1.78 -1.75 1.63; In -2.37 1.57 -0.94; O -2.61 -0.54 -1.46; O 2.47 1.10 1.41; O -0.44 1.26 3.05; O 1.35 -1.06 2.91; In -0.74 -0.94 3.20; O 0.73 3.41 -0.02", "imaginary_wavenumber_cm⁻¹": 118}, "end": {"metals_about_the_emptied_site": "In4"}, "end_over_the_start_eV": {"r²SCAN": 0.15, "HSE06": 0.07, "DD-PBE0": 0.07, "HISS": -0.08}, "barrier_eV": {"r²SCAN": 0.56, "HSE06": 0.55, "DD-PBE0": 0.55, "HISS": 0.54, "HSE06, relaxed": 0.56}, "barrier's_range_across_methods": {"eV": 0.02, "percent_of_their_mean": 4}, "zero-point_change_eV": -0.01, "rates": {"100 °C": {"prefactor_THz": 15.0, "log10_of_the_rate_per_second": {"r²SCAN": 5.6, "HSE06": 5.8, "DD-PBE0": 5.8, "HISS": 5.9, "HSE06, relaxed": 5.6}, "range_in_decades": 0.3}, "250 °C": {"prefactor_THz": 15.0, "log10_of_the_rate_per_second": {"r²SCAN": 7.8, "HSE06": 7.9, "DD-PBE0": 7.9, "HISS": 8.0, "HSE06, relaxed": 7.8}, "range_in_decades": 0.2}, "400 °C": {"prefactor_THz": 15.0, "log10_of_the_rate_per_second": {"r²SCAN": 9.0, "HSE06": 9.1, "DD-PBE0": 9.1, "HISS": 9.1, "HSE06, relaxed": 9.0}, "range_in_decades": 0.2}}, "notes": ["At the end, relaxing in HSE06 led to another structure, with a move of 0.6 Å, so that has no value."]}]}], "note_on_the_runs": "A run of rough relaxations has up to four, with the time of all and the steps of the longest.", "run_times": ["rough r²SCAN relaxations of a search, in our DFT code, 4 runs (154 atoms): 132 to 1,370 s each on 4 vCPUs (AMD EPYC, Intel Xeon).", "rough r²SCAN bands, with their saddles and descents, in our DFT code, 22 runs (154 atoms): 374 to 3,598 s each on 4 vCPUs (AMD EPYC, Intel Xeon).", "r²SCAN saddle search and single point, in our DFT code, 3 runs (154 atoms): 222 to 432 s each on 8 vCPUs (AMD EPYC, AMD EPYC 9755).", "single points in HSE06, DD-PBE0, HISS, with the search for lower states, in our DFT code, 6 runs (154 atoms): 40 to 82 s each on one H100.", "HSE06 saddle search and single point, in our DFT code, 3 runs (154 atoms): 32 to 40 s each on one H100.", "r²SCAN relaxation and single point, in our DFT code, 3 runs (154 atoms): 192 to 342 s each on 8 vCPUs (AMD EPYC, AMD EPYC 9755).", "HSE06 relaxation and single point, in our DFT code, 3 runs (154 atoms): 24 to 49 s each on one H100.", "the whole cell's rough r²SCAN force constants, by finite differences, in our DFT code, 4 runs (154 atoms): 135 to 149 s each on one H100.", "single point with r²SCAN, then the RPA, in our DFT code, 2 runs (154 atoms): 83 to 84 s each on one H100."]}